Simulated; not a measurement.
{"formula": "Fr2ReI6", "space_group": "Fm-3m", "property": "Bader charges", "method": {"name": "r²SCAN+rVV10, with Bader's analysis of the density", "program": "our DFT code", "known_error": "In our tests on over 100 crystals, our DFT code's and VASP's mean charges of an element differed by 0.01 e in the median, and by about 0.3 e at most, in perchlorates, where our DFT code's match a calculation with all the electrons."}, "notes": ["A Bader charge is not an oxidation state: in a salt it's usually smaller, and in an alloy it also counts how the atoms share the space.", "Our own script averages the atoms' charges, and gives any maximum of the density on a bond between two like atoms of a non-metal or metalloid to those atoms.", "The values leave out spin–orbit coupling.", "The remaining notes are on the crystal's structure and ground state.", "Nearly all the compounds of Fr from which the hull is built are copies of like elements' compounds, so a missing competing phase is likelier than usual.", "Without a U, the gap in r²SCAN+rVV10 of a compound with moments on an open d shell can be several times too narrow.", "With spin–orbit coupling a gap in r²SCAN+rVV10 is usually too narrow, so it needn't be nearer the real one than the gap without.", "The magnetic orders were compared without spin–orbit coupling, which is strong on Re, and can change which is lowest.", "r²SCAN+rVV10 can choose the wrong magnetic order, or give one to a crystal that really has none."], "caution": "The crystal's structure or ground state is in some doubt; see the notes after the results.", "structure": {"cell": {"a": 11.486}, "sites": [["Fr", "8c", 0.25, 0.25, 0.25], ["Re", "4a", 0, 0, 0], ["I", "24e", 0.2385, 0, 0]], "relaxed_in": "r²SCAN+rVV10", "starting_structure": "a guess, made by putting other elements into another crystal's structure, with its cell estimated from like compounds, by learned potentials and a fit to DFT's volumes"}, "values": {"mean_charges_e": {"Fr": 0.83, "Re": 1.03, "I": -0.45}, "mean_basin_volumes_Å3": {"Fr": 42.4, "Re": 17.3, "I": 46.0}}, "ground_state": {"method": "r²SCAN+rVV10", "program": "our DFT code", "energy_above_hull_meV_per_atom": 0, "magnetic_order": "antiferromagnetic"}, "notes_on_the_results": {"notes": ["The remaining notes are on the crystal's structure and ground state.", "The ground state's band edges weren't searched for again with spin–orbit coupling, so its gap with that may be too wide."]}, "run_times": {"this_property": ["Our DFT code, r²SCAN+rVV10 single point with Bader charges (18 atoms, 64 k-points, spin-polarised): 82 s on 16 vCPUs (Intel Xeon)."]}}